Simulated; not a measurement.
{"step": "Si–O + a free H atom → Si• + H–O", "site": "one of the stack's own Si–O bonds", "place": "1.6 Å into the amorphous SiO₂ from interface 1, the metal face, (0001), of Al₀.₂₅Ga₀.₇₅N under SiO₂", "stack": "SiO₂ on the polar faces of Al₀.₂₅Ga₀.₇₅N", "series": ["the reactions of one bond (at Si204–O243, one of the stack's own Si–O bonds) in a stack of SiO₂ on the polar faces of Al₀.₂₅Ga₀.₇₅N, by the reagent"], "model": "The clean cell has 266 atoms and is 11.5 × 11.5 Å in the plane. It repeats 12 Å of Al₀.₂₅Ga₀.₇₅N and 13 Å of amorphous SiO₂, with no vacuum. In the plane the Al₀.₂₅Ga₀.₇₅N has r²SCAN's lattice constant of GaN (a = 3.184 Å). About a quarter of each plane's cations are Al, at random, but its band edges are an ordered alloy's. The film is one small, fully bonded network of about 2.3 g/cm³, which stands in for the glass. Interface 1 has nine Ga–O and three Al–O bonds to the film. Interface 2 has seven N–Si and four N–Ga bonds to the film, with four Ga atoms in the film beside it. Both faces' bonding was chosen by counting electrons, to fill every bond and to offset the crystal's polarisation. The cell has one threefold Al atom and three threefold O atoms. The cell began with the bonds of a model of SiO₂ on the polar faces of GaN. That is one of 48 networks that were annealed by switching bonds under a model of springs, with six H atoms on chosen sorts of site. The learned potential PET-MAD relaxed the lowest, and r²SCAN chose among eight for a low energy, a clean gap, a small field in the channel and a usual density. The cell was aged until 47 anneals and pushes with PET-MAD proposed nothing that r²SCAN put 0.01 eV lower. r²SCAN then relaxed its atoms and its period. A real interface has many local structures, and this is only one.", "method": "Plane-wave PAW DFT, with waves that fade out about a cutoff of 510 eV and end at 561, the one k-point (¼, ¼, ¼) and 0.01 eV of Gaussian smearing. A model of springs sketched routes for this step, with its possible partners and the sides from which they meet. PET-MAD and another learned potential followed those, and proposed 2 routes. The meta-GGA r²SCAN took a single point at each one's top, and relaxed the ends of each, with all atoms free in a fixed lattice.", "no_result": "No barrier could be calculated, as no route that was tried had both two stable ends and a converged band.", "each_route_in_r²SCAN": ["Its start had the H atom bonded to the stack, and not free.", "Its start had the H atom bonded to the stack, and not free."], "what_one_route's_ends_relaxed_to_in_r²SCAN": {"start": [{"atom": "H267", "bonds_angstrom": {"H155": 0.749}}, {"atom": "Si204", "bonds_angstrom": {"O261": 1.598, "O241": 1.608, "O265": 1.629, "O243": 1.729}, "bond_angles_degrees": [101.2, 105.1, 105.5, 113.3, 114.6, 117.3]}, {"atom": "O243", "bonds_angstrom": {"Si185": 1.713, "Si204": 1.729, "Ga150": 2.236}, "bond_angles_degrees": [98.9, 105.7, 135.5]}], "end": [{"atom": "H267", "bonds_angstrom": {"O243": 0.98}}, {"atom": "Si204", "bonds_angstrom": {"O261": 1.581, "O241": 1.596, "O265": 1.62, "O243": 1.815}, "bond_angles_degrees": [103.9, 105.0, 106.0, 110.7, 114.1, 116.1]}, {"atom": "O243", "bonds_angstrom": {"H267": 0.98, "Si204": 1.815, "Si185": 1.819}, "bond_angles_degrees": [109.1, 117.1, 133.7]}]}, "run_times": ["r²SCAN relaxation (266 atoms): 43 s on 16 vCPUs (AMD EPYC).", "r²SCAN single point with a search for lower states in the DFT code (266 atoms): 146 s on 16 vCPUs (AMD EPYC).", "sketches of the reaction's routes from a model of springs: 3 s on 2 vCPUs (AMD EPYC).", "searches for saddles and their ends with a learned potential, and not DFT (267 atoms): 60 s on one shared H100.", "r²SCAN single point, 2 runs (267 atoms): 106 to 119 s each on 16 vCPUs (AMD EPYC).", "r²SCAN relaxation of a reaction's end in the DFT code, 4 runs (267 atoms): 305 to 1,478 s each on 16 vCPUs (Intel Xeon).", "search of the reaction's routes with the learned potential PET-MAD (267 atoms): 911 s on 16 vCPUs (AMD EPYC)."]}